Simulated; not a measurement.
{"property": "energy of slip along a plane", "host": "MoC", "host_structure": "WC-type", "slip": "slip by [0 0 0 1] on (0 1 -1 0)", "series": ["The slip by [0 0 0 1] on (0 1 -1 0) in WC-type crystals", "Slip in WC-type MoC"], "definition": "It's the generalised stacking-fault energy: the excess over the perfect crystal, for each unit of area, as the crystal above a plane slips on that below. Its highest value is the unstable fault energy, and isn't a dislocation's Peierls barrier. On the straight path the atoms and the cell relax only along the normal. Its second half mirrors its first. No atom relaxes along the vector, and the plane keeps its smallest cell, so a lower route may exist. This slip was chosen for its wide gap and short vector, and needn't be one that the crystal uses.", "method": "r²SCAN, with plane waves and PAW, in a leaning periodic cell of 18 atoms with no vacuum, and one slip plane in its 23 Å. The learned potential PET-MAD mapped 121 shifts, up to 1.0 Å to either side of the straight path, in each of 2 gaps between atomic planes, and chose the gap. It found no route over 4% lower, and r²SCAN's top fell by under 2% when it was shaken and freed sideways. The plane waves faded out smoothly about a cutoff of 450 eV, with Gaussian smearing of 0.2 eV, and energies are taken to zero width. It was relaxed on 12×11×1 (generalised) k-points, and its energy is on 20×19×2 (generalised). The DFT code's search for lower electronic states ran on each final structure, and included magnetic ones. PBEsol, RPBE and LDA repeated the highest points as single points on r²SCAN's structures, at 390, 390 and 390 eV. The structures were scaled by 0.994 for PBEsol, 1.006 for RPBE and 0.989 for LDA, which brings the pure host to that functional's own volume. There is no spin–orbit coupling, and no vibration or temperature. Neighbours are listed out to 2.68 Å, or to 1.22 times the nearest one's distance if that is more.", "known_errors": "The energy of slip hasn't been checked against measurements. Cells half as long again moved six curves' tops by 0.3% on average. A search on a wider grid, with about four times the points, found no lower unbroken path for any of 20 curves drawn at random.", "geometry_r2SCAN": {"vector_in_the_printed_cells_ang": [-2.817, 0.0, 0.0], "its_length_ang": 2.817, "gap_between_the_atomic_planes_ang": 1.681}, "straight_path": {"highest_energy_mJ_per_m2": {"r2SCAN": 2397, "PBEsol": 2494, "RPBE": 2198, "LDA": 2557}, "agreement": "The methods agree on the sign. They span 359, or 15% of their mean size.", "its_share_of_the_vector": 0.5, "steepest_slope_r2SCAN_GPa": 31.43, "curve_r2SCAN": {"share_of_the_vector": [0.1, 0.2, 0.3, 0.4, 0.5], "energy_mJ_per_m2": [452, 1304, 1936, 2274, 2397], "restoring_stress_GPa": [27.98, 27.84, 16.4, 7.87, 0.0], "expansion_along_the_normal_ang": [0.04, 0.11, 0.16, 0.19, 0.2], "shortest_distance_across_the_plane_ang": ["Mo–C 2.08", "Mo–C 2.05", "Mo–C 2.04", "Mo–C 2.03", "Mo–C 2.02"]}, "at_the_highest_point_r2SCAN": {"on_the_coarser_mesh_mJ_per_m2": 2324, "nearest_inequivalent_atoms": [{"element": "Mo", "height_ang": -3.55, "neighbours_ang": "4 C at 2.188, 2 C at 2.206", "bader_charge_e": 1.3}, {"element": "C", "height_ang": -1.86, "neighbours_ang": "4 Mo at 2.194, 2 Mo at 2.206", "bader_charge_e": -1.38}, {"element": "Mo", "height_ang": -1.01, "neighbours_ang": "1 C at 2.024, 4 C at 2.194", "bader_charge_e": 1.3}, {"element": "C", "height_ang": 1.01, "neighbours_ang": "1 Mo at 2.024, 4 Mo at 2.146", "bader_charge_e": -1.36}, {"element": "Mo", "height_ang": 1.72, "neighbours_ang": "4 C at 2.146, 2 C at 2.193", "bader_charge_e": 1.44}, {"element": "C", "height_ang": 3.4, "neighbours_ang": "4 Mo at 2.188, 2 Mo at 2.193", "bader_charge_e": -1.31}], "cell_ang": [[2.817, 0.0, 0.0], [0.0, 2.911, 0.0], [-1.409, -1.456, 22.89]], "atoms_ang": ["C 1.409 0.000 0.899", "Mo 0.000 1.456 1.739", "C 1.409 1.456 3.420", "Mo 0.000 0.000 4.260", "C 1.409 0.000 5.939", "Mo 0.000 1.456 6.765", "C 1.409 1.456 8.463", "Mo 0.000 0.000 9.306", "C 0.000 0.000 11.330", "Mo 1.409 1.456 12.038", "C 0.000 1.456 13.718", "Mo 1.409 0.000 14.546", "C 0.000 0.000 16.228", "Mo 1.409 1.456 17.065", "C 0.000 1.456 18.747", "Mo 1.409 0.000 19.588", "C 0.000 0.000 21.268", "Mo 1.409 1.456 22.109"]}}, "perfect_crystal_r2SCAN": {"space_group": "P-6m2 (187)", "unstrained_cell_to_which_the_indices_refer": {"a_ang": 2.912, "b_ang": 2.912, "c_ang": 2.817, "alpha": 90.0, "beta": 90.0, "gamma": 120.0}, "bulk_modulus_at_fixed_shape_and_sites_GPa": 365, "atoms": [{"element": "C", "neighbours_ang": "6 Mo at 2.193", "bader_charge_e": -1.34}, {"element": "Mo", "neighbours_ang": "6 C at 2.193", "bader_charge_e": 1.34}]}, "run_times": ["r²SCAN relaxation of the perfect crystal, in the DFT code (2 atoms): 25 s on 8 vCPUs (AMD EPYC).", "a search of paths of slip on the learned potential PET-MAD (10 atoms): 35 s on 16 vCPUs (Intel Xeon).", "r²SCAN single points of the perfect crystal, in the DFT code (18 atoms): 481 s on 8 vCPUs (AMD EPYC 9755).", "r²SCAN relaxations and single points along a slip, in the DFT code, 2 runs (18 atoms): 498 to 1,731 s each on 16 vCPUs (AMD EPYC 9755, Intel Xeon).", "PBEsol search for the perfect crystal's volume, in the DFT code (2 atoms): 7 s on 8 vCPUs (AMD EPYC).", "PBEsol single points on r²SCAN's structures, in the DFT code (18 atoms): 108 s on 16 vCPUs (AMD EPYC).", "RPBE search for the perfect crystal's volume, in the DFT code (2 atoms): 6 s on 8 vCPUs (AMD EPYC).", "RPBE single points on r²SCAN's structures, in the DFT code (18 atoms): 164 s on 16 vCPUs (Intel Xeon).", "LDA search for the perfect crystal's volume, in the DFT code (2 atoms): 6 s on 8 vCPUs (AMD EPYC).", "LDA single points on r²SCAN's structures, in the DFT code (18 atoms): 98 s on 16 vCPUs (Intel Xeon)."]}